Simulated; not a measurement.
{"series": "Adsorption of the radicals CH3, NH2, OH and F on Si(111), with one Cl on each top Si atom", "what_changes": "the element", "about": "These values are gathered from the members' own records, and the series may have further members that aren't given here. A pair of members is compared in the methods that have both. The methods disagree on it if two put it in opposite orders, each by more than any stated margin, and it's otherwise too close to tell if one is within that margin. Signs are counted likewise. A percentage is null where the mean size is within the margin. Agreement between methods doesn't show that they're right.", "quantities": [{"quantity": "adsorption energy, in eV", "methods_and_checks": ["Plane-wave PAW DFT, with one adsorbate in a periodic slab's cell. A learned potential proposed the poses, r²SCAN+rVV10 relaxed the best, and the other functionals took its lowest structure, which they relaxed again on metals and left as it was elsewhere, so another form may be lower in them. Each value is for the lowest structure found in which the adsorbate stays whole, counted from the clean slab and the free adsorbate, and is negative for binding. A member that reacted in every start, or in effect in its lowest structure, is missing. Reactions weren't searched for and no barrier was calculated, so a member with no remark on a lower product may be only metastable too. Members can also differ in their cell, as each one's coverage shows, and unlike surfaces in their slab's thickness and in how fully they're ended."], "members": [{"member": "NH2", "note": "0.9 per nm²; N bonded to the surface's Si at 1.78 Å, hydrogen-bonded, reaching below the outermost atoms; the search also met a lower product of a reaction, at -1.39 eV in r²SCAN+rVV10; that product may have a partly filled band, so its energy may depend more than usual on the coverage; its class is unchecked against measurements; its own record has a doubt", "r²SCAN+rVV10": -1.21, "rev-vdW-DF2": -1.33, "RPBE-D3": -0.93, "HSE06-D3": -1.22, "ωB97M-V": -1.23}, {"member": "OH", "note": "0.9 per nm²; O bonded to the surface's Si at 1.70 Å, hydrogen-bonded, reaching below the outermost atoms; its class is unchecked against measurements", "r²SCAN+rVV10": -1.93, "rev-vdW-DF2": -2.03, "RPBE-D3": -1.56, "HSE06-D3": -1.75, "ωB97M-V": -1.88}, {"member": "F", "note": "0.9 per nm²; F bonded to the surface's Si at 1.62 Å, with 1 Si–Si bond of the slab opened, reaching below the outermost atoms; its class is unchecked against measurements", "r²SCAN+rVV10": -2.92, "rev-vdW-DF2": -3.07, "RPBE-D3": -2.59, "HSE06-D3": -2.62, "ωB97M-V": -2.73}], "agreement": {"margin": 0.05, "all methods": {"on_each_member's_sign": {"agree": 3, "disagree": 0}, "on_each_pair's_order": {"agree": 3, "disagree": 0}}, "rev-vdW-DF2 against r²SCAN+rVV10": {"on_each_member's_sign": {"agree": 3, "disagree": 0}, "on_each_pair's_order": {"agree": 3, "disagree": 0}, "mean_difference": -0.123, "mean_absolute_difference_as_percent_of_the_mean_size": 6.1, "mean_absolute_difference_in_changes_between_members_as_percent_of_their_mean_size": 2.9}, "RPBE-D3 against r²SCAN+rVV10": {"on_each_member's_sign": {"agree": 3, "disagree": 0}, "on_each_pair's_order": {"agree": 3, "disagree": 0}, "mean_difference": 0.327, "mean_absolute_difference_as_percent_of_the_mean_size": 16.2, "mean_absolute_difference_in_changes_between_members_as_percent_of_their_mean_size": 5.3}, "HSE06-D3 against r²SCAN+rVV10": {"on_each_member's_sign": {"agree": 3, "disagree": 0}, "on_each_pair's_order": {"agree": 3, "disagree": 0}, "mean_difference": 0.157, "mean_absolute_difference_as_percent_of_the_mean_size": 8.1, "mean_absolute_difference_in_changes_between_members_as_percent_of_their_mean_size": 18.1}, "ωB97M-V against r²SCAN+rVV10": {"on_each_member's_sign": {"agree": 3, "disagree": 0}, "on_each_pair's_order": {"agree": 3, "disagree": 0}, "mean_difference": 0.0733, "mean_absolute_difference_as_percent_of_the_mean_size": 4.3, "mean_absolute_difference_in_changes_between_members_as_percent_of_their_mean_size": 12.3}}}]}